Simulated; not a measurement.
{"formula": "Ta2S8I", "space_group": "I422", "property": "plasma frequency and Fermi velocity", "method": {"name": "r²SCAN+rVV10", "program": "The DFT code and BoltzTraP2 26.3.1", "known_error": "In our tests on 28 metals, its plasma frequencies missed the measured ones by 13% in the median and were mostly too high, most of all in the magnets Fe and FeSn, at 1.7 and 2.6 times the measured."}, "notes": ["The sums over the Fermi surface are at 300 K, without spin–orbit coupling. The plasma frequency is Drude's, unscreened. All electrons are taken to have one mean free path λ, which isn't calculated. Correlations that make electrons heavier are left out."], "caution": "Some of these results are doubtful; see the notes after them.", "values": {"plasma_frequency_eV": 1.39, "rms_fermi_velocity_1e5_m_per_s": 4.86, "resistivity_times_mean_free_path_1e-16_ohm_m2": 134, "lowest_plasma_frequency_eV": 0.21, "highest_plasma_frequency_eV": 2.39, "resistivity_times_mean_free_path_along_best_axis_1e-16_ohm_m2": 45.9, "resistivity_times_mean_free_path_along_worst_axis_1e-16_ohm_m2": null}, "structure": {"cell": {"a": 9.141, "c": 12.369}, "sites": [["Ta", "4c", 0, 0.5, 0], ["Ta", "4d", 0, 0.5, 0.25], ["S", "16k", 0.0385, 0.2884, 0.37], ["S", "16k", 0.1262, 0.3225, 0.8799], ["I", "4e", 0, 0, 0.1556]], "relaxed_in": "r²SCAN+rVV10", "starting_structure": "a guess, made by putting other elements into another crystal's structure, and relaxing or resizing it with learned potentials"}, "ground_state": {"method": "r²SCAN+rVV10", "program": "dft", "energy_above_hull_meV_per_atom": 21, "magnetic_order": "none"}, "notes_on_the_results": {"notes": ["The plasma frequency is 0.21 eV in the ab plane and 2.39 along c, with a root mean square of 1.39. On their own k-mesh, these sums have 0.074 states per eV and atom at the Fermi level.", "The resistivity times λ is 3900 × 10⁻¹⁶ Ω m² in the ab plane and 45.9 along c, with a harmonic mean of 134. A product of over 999 isn't given as a value, since it is only rough, and the k-mesh's noise can make it far too low.", "These figures aren't quite converged: between the two densest k-meshes that were used, the lowest, the middle and the highest plasma frequency differ by 0.00, 0.00 and 0.12 eV, and their root mean square by 5%.", "A check of the slopes at some points suggests that the interpolation makes the plasma frequency about 5% too low.", "Its free electrons move almost only along one direction. Such a metal often opens a gap by a Peierls distortion, which needs a larger cell or less symmetry than the relaxation allows.", "In this method it has few carriers, whose number rests on a slight overlap of the bands, so these figures are only rough.", "The remaining notes are on the crystal's structure and ground state.", "The ground state's bands, in r²SCAN+rVV10, touch or overlap only slightly, and that functional can close a real gap."]}, "run_times": {"this_property": ["r²SCAN+rVV10 single point with band energies, 32 runs (22 atoms, 5×5×5 k-mesh): from 18 s (bands at 22 k-points) to 8.6 min (bands at 1,183 k-points) on 16 vCPUs, summing to 2.0 h.", "BoltzTraP2, band interpolation and Boltzmann transport, 6 runs (22 atoms, 3 bands): from 2 s (22 irreducible k-points) to 26 s (1,992 irreducible k-points) on 4 vCPUs (AMD EPYC), summing to 39 s.", "BoltzTraP2, band interpolation and Boltzmann transport, 2 runs (22 atoms, 3 bands): 2.6 min (5,566 irreducible k-points) and 21 min (15,376 irreducible k-points) on 32 vCPUs (AMD EPYC).", "Together these used 45 vCPU-hours."]}}